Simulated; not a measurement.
{"formula": "YZr2Rh2", "space_group": "I4/mmm", "property": "Bader charges", "method": {"name": "r²SCAN, with Bader's analysis of the density", "program": "our DFT code", "known_error": "In our tests on over 100 crystals, our DFT code's and VASP's mean charges of an element differed by 0.01 e in the median, and by about 0.3 e at most, in perchlorates, where our DFT code's match a calculation with all the electrons."}, "notes": ["A Bader charge is not an oxidation state: in a salt it's usually smaller, and in an alloy it also counts how the atoms share the space.", "Our own script averages the atoms' charges, and gives any maximum of the density on a bond between two like atoms of a non-metal or metalloid to those atoms.", "Electrons between the atoms, as in an electride, count as an atom's unless the density has a maximum there."], "structure": {"cell": {"a": 4.52, "c": 10.699}, "sites": [["Y", "2a", 0, 0, 0], ["Zr", "4d", 0, 0.5, 0.25], ["Rh", "4e", 0, 0, 0.3812]], "relaxed_in": "r²SCAN", "starting_structure": "a guess, made by putting other elements into a known structure and scaling its cell"}, "values": {"mean_charges_e": {"Y": 1.63, "Zr": 1.27, "Rh": -2.09}, "mean_basin_volumes_Å3": {"Y": 18.1, "Zr": 16.2, "Rh": 29.4}}, "ground_state": {"method": "r²SCAN", "program": "our DFT code", "energy_above_hull_meV_per_atom": 92, "magnetic_order": "none"}, "run_times": {"this_property": ["Our DFT code, r²SCAN single point with Bader charges (5 atoms, 864 k-points): 15 s on 4 vCPUs (AMD EPYC)."]}}